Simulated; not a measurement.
{"formula": "Zr(PO4)F", "space_group": "C2/c", "property": "phonon spectrum", "method": {"name": "harmonic phonons by finite displacements in r²SCAN", "program": "The DFT code for the forces and phonopy 4.13 for the dynamical matrices, with our own scripts for the force constants, their interpolation and the sums", "known_error": "In our tests of r²SCAN on insulators without moments, the highest optical frequency at Γ, without any longitudinal shift, was typically 1.3% from the measured one (91 crystals) and the entropy at 298 K 1.2% (62), with nine in ten within about 6 and 4%, but one soft polar mode was 30% too low. Those tests had phonopy's usual interpolation, and not this one, which hasn't been tested against measurement. It's least sure for the softest sound waves, which it can make too stiff or too soft, and so for the displacements, above all in layers, chains or molecules."}, "notes": ["The force constants are from frozen waves at 6 distinct wavevectors, on a superlattice that is at least 10 Å across. 2 further waves were calculated apart, and the interpolation doesn't use them.", "The LO–TO splitting is from Born charges and ε∞ found by perturbation theory with r²SCAN.", "The optical frequencies at Γ are without the shift of the longitudinal modes.", "The sums over the modes are given whether or not the crystal survives to each temperature, and leave out anharmonicity and thermal expansion.", "An instability between the calculated wavevectors could be missed, as could a weak one to a uniform strain.", "The Debye temperature is that of a Debye spectrum with the same mean frequency, and can lie far from the usual one, which rests on the sound waves.", "Wavevectors q are in the reciprocal axes of the conventional cell.", "The remaining notes are on the crystal's structure and ground state.", "The gap in r²SCAN is typically 20 to 30% too narrow, by our tests."], "structure": {"cell": {"a": 7.717, "b": 7.373, "c": 7.715, "beta": 117.81}, "sites": [["Zr", "4c", 0.25, 0.25, 0], ["P", "4e", 0, 0.1303, 0.25], ["O", "8f", 0.0978, 0.2494, 0.1585], ["O", "8f", 0.1553, 0.0084, 0.408], ["F", "4e", 0, 0.6632, 0.25]], "relaxed_in": "r²SCAN", "starting_structure": "a guess, made by putting other elements into another crystal's structure, and relaxing or resizing it with learned potentials"}, "values": {"has_imaginary_modes": false, "highest_frequency_cm-1": 1211, "optical_frequencies_at_gamma_cm-1": [89, 90, 125, 142, 142, 148, 165, 172, 195, 219, 220, 255, 260, 266, 283, 334, 335, 348, 376, 397, 399, 408, 428, 436, 509, 556, 556, 603, 613, 613, 631, 977, 998, 1013, 1016, 1024, 1044, 1070, 1152], "highest_longitudinal_frequency_at_gamma_cm-1": 1210, "frequencies_at_zone_boundary_cm-1": {"q = (1/2, 1/2, 1/2)": [36, 58, 84, 90, 97, 135, 139, 158, 159, 165, 186, 195, 223, 242, 255, 256, 260, 273, 340, 349, 368, 373, 378, 401, 415, 438, 457, 509, 552, 565, 604, 611, 619, 643, 982, 1000, 1016, 1024, 1047, 1060, 1105, 1205], "q = (1, 0, 0)": [42, 60, 101, 102, 120, 133, 151, 167, 173, 184, 200, 207, 221, 232, 255, 260, 261, 277, 331, 349, 354, 359, 372, 406, 411, 429, 471, 510, 536, 580, 611, 615, 622, 630, 977, 1011, 1013, 1033, 1050, 1051, 1154, 1164], "q = (1/2, 1/2, 0)": [60, 78, 108, 112, 124, 131, 136, 152, 161, 183, 193, 197, 218, 223, 249, 255, 297, 297, 311, 313, 355, 372, 381, 399, 431, 435, 486, 487, 547, 567, 607, 614, 636, 638, 982, 995, 1017, 1019, 1052, 1053, 1118, 1187], "q = (0, 0, 1/2)": [61, 61, 108, 108, 123, 123, 127, 127, 152, 152, 174, 174, 224, 224, 258, 258, 293, 293, 321, 321, 378, 378, 397, 397, 432, 432, 509, 509, 553, 553, 604, 604, 627, 627, 1000, 1000, 1013, 1013, 1056, 1056, 1151, 1151], "q = (1, 0, 1/2)": [75, 75, 119, 119, 131, 131, 175, 175, 184, 184, 199, 199, 208, 208, 254, 254, 302, 302, 306, 306, 350, 350, 388, 388, 435, 435, 484, 484, 565, 565, 605, 605, 633, 633, 993, 993, 1023, 1023, 1049, 1049, 1160, 1160]}, "dispersion_cm-1": {"(ζ, 0, 0)": {"ζ = 0": [0, 0, 0, 90, 95, 125, 142, 142, 155, 165, 172, 195, 219, 222, 255, 266, 283, 289, 334, 348, 366, 376, 397, 399, 428, 436, 498, 509, 556, 557, 603, 613, 613, 631, 998, 1004, 1013, 1016, 1044, 1070, 1145, 1152], "ζ = 1/2*": [69, 85, 113, 117, 127, 128, 140, 146, 176, 177, 193, 194, 202, 223, 249, 253, 298, 299, 314, 322, 364, 371, 381, 400, 432, 434, 478, 510, 546, 561, 602, 604, 631, 632, 999, 1007, 1012, 1025, 1047, 1056, 1148, 1149], "ζ = 1": [42, 60, 101, 102, 120, 133, 151, 167, 173, 184, 200, 207, 221, 232, 255, 260, 261, 277, 331, 349, 354, 359, 372, 406, 411, 429, 471, 510, 536, 580, 611, 615, 622, 630, 977, 1011, 1013, 1033, 1050, 1051, 1154, 1164]}, "(0, ζ, 0)": {"ζ = 0": [0, 0, 0, 89, 90, 125, 142, 143, 148, 165, 172, 195, 220, 240, 255, 260, 266, 283, 335, 347, 369, 376, 397, 399, 408, 436, 498, 509, 556, 556, 603, 613, 613, 631, 977, 1013, 1016, 1024, 1043, 1070, 1152, 1161], "ζ = 1/2*": [45, 55, 72, 93, 121, 137, 143, 150, 175, 177, 188, 192, 223, 235, 239, 261, 269, 276, 345, 346, 360, 365, 381, 400, 413, 436, 480, 508, 538, 571, 603, 611, 615, 638, 991, 1003, 1008, 1035, 1041, 1071, 1138, 1158], "ζ = 1": [42, 60, 101, 102, 120, 133, 151, 167, 173, 184, 200, 207, 221, 232, 255, 260, 261, 277, 331, 349, 354, 359, 372, 406, 411, 429, 471, 510, 536, 580, 611, 615, 622, 630, 977, 1011, 1013, 1033, 1050, 1051, 1154, 1164]}, "(0, 0, ζ)": {"ζ = 0": [0, 0, 0, 90, 93, 125, 142, 142, 155, 165, 172, 195, 219, 226, 255, 266, 282, 283, 334, 348, 362, 376, 397, 399, 428, 436, 509, 510, 556, 556, 603, 613, 614, 631, 998, 1000, 1013, 1016, 1044, 1070, 1146, 1152], "ζ = 1/4*": [30, 59, 72, 97, 100, 124, 131, 141, 158, 162, 165, 191, 218, 227, 259, 263, 271, 302, 323, 339, 369, 379, 396, 397, 429, 435, 509, 510, 554, 555, 601, 610, 620, 630, 999, 1000, 1013, 1015, 1047, 1066, 1149, 1151], "ζ = 1/2": [61, 61, 108, 108, 123, 123, 127, 127, 152, 152, 174, 174, 224, 224, 258, 258, 293, 293, 321, 321, 378, 378, 397, 397, 432, 432, 509, 509, 553, 553, 604, 604, 627, 627, 1000, 1000, 1013, 1013, 1056, 1056, 1151, 1151]}}, "density_of_states": {"bin_width_cm-1": 100, "percent_of_modes": [7, 21, 14, 14, 9, 7, 10, 0, 0, 3, 11, 5, 0]}, "mean_frequency_cm-1": 456, "mean_frequency_by_element_cm-1": {"Zr": 231, "P": 649, "O": 505, "F": 292}, "debye_temperature_of_the_mean_frequency_K": 875, "widest_gap_cm-1": 334, "branch_groups": [{"branches": 26, "range_cm-1": [0, 438], "kinetic_energy_percent": {"O": 53, "Zr": 21, "F": 18}}, {"branches": 2, "range_cm-1": [447, 520], "kinetic_energy_percent": {"F": 57, "O": 35}}, {"branches": 2, "range_cm-1": [535, 580], "kinetic_energy_percent": {"O": 57, "P": 38}}, {"branches": 4, "range_cm-1": [600, 643], "kinetic_energy_percent": {"O": 65, "P": 30}}, {"branches": 6, "range_cm-1": [977, 1071], "kinetic_energy_percent": {"O": 72, "P": 27}}, {"branches": 2, "range_cm-1": [1105, 1211], "kinetic_energy_percent": {"O": 66, "P": 33}}], "zero_point_energy_meV_per_atom": 84.8, "vibrational_free_energy_meV_per_atom": {"50 K": 85, "100 K": 83, "200 K": 74, "298 K": 59, "600 K": -20, "1000 K": -178}, "vibrational_entropy_J_per_K_mol_atoms": {"50 K": 1.3, "100 K": 4.7, "200 K": 11.9, "298 K": 18.0, "600 K": 31.7, "1000 K": 43.4}, "isochoric_heat_capacity_J_per_K_mol_atoms": {"50 K": 2.8, "100 K": 7.3, "200 K": 13.5, "298 K": 17.0, "600 K": 21.9, "1000 K": 23.7}, "isochoric_specific_heat_at_298_K_J_per_g_K": 0.581, "mean_on_site_force_constant_N_per_m": {"Zr": 406, "P": 1008, "O": 352, "F": 119}, "rms_displacement_along_one_axis_at_298_K_Å": {"Zr": 0.078, "P": 0.08, "O": 0.108, "F": 0.113}, "rms_displacement_along_one_axis_at_0_K_Å": {"Zr": 0.036, "P": 0.041, "O": 0.062, "F": 0.064}, "rms_displacement_by_axis_at_298_K_Å": {"Zr": {"a": 0.069, "b": 0.091, "c": 0.069}, "P": {"a": 0.073, "b": 0.077, "c": 0.075}, "O": {"a": 0.105, "b": 0.102, "c": 0.106}, "F": {"a": 0.125, "b": 0.115, "c": 0.124}}}, "ground_state": {"method": "r²SCAN", "program": "dft", "energy_above_hull_meV_per_atom": 7, "magnetic_order": "none"}, "notes_on_the_results": {"notes": ["For the interpolation, each force constant, apart from the dipoles' part, which is summed by Ewald's method, is shared among its pair's periodic images, with weights that fall as the seventh power of their distance, and the shares are then adjusted to meet Born and Huang's conditions of rotational invariance and zero stress. That leaves the modes at the superlattice's own wavevectors as they were calculated.", "Calculated apart, the lowest mode is 31 cm⁻¹ at q = (0, 1/3, 0), where the interpolation gives 32, and 37 cm⁻¹ at q = (1/6, 1/6, 1/6), where the interpolation gives 38.", "The zone's boundary is listed only where a wave doubles the cell. The softest mode there has 61% of its kinetic energy on Zr and 24% on O. Zr moves furthest.", "The dispersion's lines are in the reciprocal axes of the conventional cell, and run from Γ up to the wave that doubles the primitive cell. A point with * is interpolated, which is least sure for the lowest branches, and can make a real mode imaginary, or an imaginary one real. At ζ = 0 the longitudinal modes have their shift for that direction."]}, "run_times": {"this_property": ["r²SCAN single point, 29 runs (14 atoms): from 9 s (54 k-points) to 22 s (72 k-points) on 4 vCPUs (AMD EPYC), summing to 8.2 min.", "r²SCAN single point, 113 runs: from 8 s (28 atoms, 36 k-points) to 30 s (84 atoms, 12 k-points) on 16 vCPUs (AMD EPYC), summing to 28 min.", "r²SCAN DFPT permittivity and Born charges with their ground state (14 atoms, 45 k-points, further k-points of its own for the field's response): 13 s on 16 vCPUs (AMD EPYC).", "phonopy, phonon spectrum and thermal properties from given force constants (14 atoms): 5 s on 4 vCPUs (AMD EPYC).", "phonopy, phonon spectrum and thermal properties from given force constants (14 atoms): 25 s on 1 vCPU (Intel Xeon).", "phonopy, phonon density of states from given force constants (14 atoms): 9 s on 1 vCPU (Intel Xeon).", "phonopy, phonon dispersion from given force constants (14 atoms): 1 s on 1 vCPU (Intel Xeon).", "Together these used 8.2 vCPU-hours."]}}